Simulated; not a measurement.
{"series": "The (11-20) films of Co (hcp)", "what_changes": "the thickness", "about": "These values are gathered from the members' own records, and the series may have further members that aren't given here. A pair of members is compared in the methods that have both. The methods disagree on it if two put it in opposite orders, each by more than any stated margin, and it's otherwise too close to tell if one is within that margin. Signs are counted likewise. A percentage is null where the mean size is within the margin. Agreement between methods doesn't show that they're right.", "quantities": [{"quantity": "the ballistic conductance per area along [0001], in 1/(fΩ m²)", "methods_and_checks": ["Plane-wave DFT in VASP, for perfect, free-standing cuts through the crystal, relaxed in PBEsol in their shortest repeat, and scaled to each other method's lattice. Sizes are nominal. The ballistic conductance counts the open channels at 300 K, and isn't a resistivity. It hasn't been checked against measurements."], "members": [{"member": "0.49 nm, of Co8", "PBEsol": 1.11, "r²SCAN": 0.957, "RPBE": 1.01}, {"member": "0.74 nm, of Co12", "PBEsol": 0.977, "r²SCAN": 1.09, "RPBE": 0.972}, {"member": "1.10 nm, of Co18", "note": "A start with moments didn't settle or gave no result, so a lower magnetic state may be missed.", "PBEsol": 1.05, "r²SCAN": 1.0, "RPBE": 1.02}, {"member": "1.84 nm, of Co30", "note": "A start with moments didn't settle or gave no result, so a lower magnetic state may be missed.", "PBEsol": 1.05, "r²SCAN": 1.03, "RPBE": 1.04}], "agreement": {"margin": 0.04, "all methods": {"on_each_member's_sign": {"agree": 4, "disagree": 0}, "on_each_pair's_order": {"agree": 0, "disagree": 5, "too_close_to_tell": 1}}, "r²SCAN against PBEsol": {"on_each_member's_sign": {"agree": 4, "disagree": 0}, "on_each_pair's_order": {"agree": 0, "disagree": 5, "too_close_to_tell": 1}, "mean_difference": -0.0275, "mean_absolute_difference_as_percent_of_the_mean_size": 8.0, "mean_absolute_difference_in_changes_between_members_as_percent_of_their_mean_size": 207.5}, "RPBE against PBEsol": {"on_each_member's_sign": {"agree": 4, "disagree": 0}, "on_each_pair's_order": {"agree": 2, "disagree": 0, "too_close_to_tell": 4}, "mean_difference": -0.0363, "mean_absolute_difference_as_percent_of_the_mean_size": 3.5, "mean_absolute_difference_in_changes_between_members_as_percent_of_their_mean_size": 76.4}}}, {"quantity": "the ballistic conductance per area along [1-100], in 1/(fΩ m²)", "methods_and_checks": ["Plane-wave DFT in VASP, for perfect, free-standing cuts through the crystal, relaxed in PBEsol in their shortest repeat, and scaled to each other method's lattice. Sizes are nominal. The ballistic conductance counts the open channels at 300 K, and isn't a resistivity. It hasn't been checked against measurements."], "members": [{"member": "0.49 nm, of Co8", "PBEsol": 1.15, "r²SCAN": 1.05, "RPBE": 1.03}, {"member": "0.74 nm, of Co12", "PBEsol": 0.825, "r²SCAN": 0.894, "RPBE": 0.799}, {"member": "1.10 nm, of Co18", "note": "A start with moments didn't settle or gave no result, so a lower magnetic state may be missed.", "PBEsol": 0.761, "r²SCAN": 0.905, "RPBE": 0.755}, {"member": "1.84 nm, of Co30", "note": "A start with moments didn't settle or gave no result, so a lower magnetic state may be missed.", "PBEsol": 0.787, "r²SCAN": 0.881, "RPBE": 0.749}], "agreement": {"margin": 0.03, "all methods": {"on_each_member's_sign": {"agree": 4, "disagree": 0}, "on_each_pair's_order": {"agree": 3, "disagree": 0, "too_close_to_tell": 3}}, "r²SCAN against PBEsol": {"on_each_member's_sign": {"agree": 4, "disagree": 0}, "on_each_pair's_order": {"agree": 3, "disagree": 0, "too_close_to_tell": 3}, "mean_difference": 0.0518, "mean_absolute_difference_as_percent_of_the_mean_size": 11.6, "mean_absolute_difference_in_changes_between_members_as_percent_of_their_mean_size": 62.8}, "RPBE against PBEsol": {"on_each_member's_sign": {"agree": 4, "disagree": 0}, "on_each_pair's_order": {"agree": 5, "disagree": 0, "too_close_to_tell": 1}, "mean_difference": -0.0475, "mean_absolute_difference_as_percent_of_the_mean_size": 5.4, "mean_absolute_difference_in_changes_between_members_as_percent_of_their_mean_size": 29.4}}}, {"quantity": "the excess energy over the bulk and any surplus element, for the nominal surface, as a mean of both faces, in J/m²", "methods_and_checks": ["Plane-wave DFT in VASP, for perfect, free-standing cuts through the crystal, relaxed in PBEsol in their shortest repeat, and scaled to each other method's lattice. Sizes are nominal. The ballistic conductance counts the open channels at 300 K, and isn't a resistivity. It hasn't been checked against measurements."], "members": [{"member": "0.49 nm, of Co8", "PBEsol": 2.98, "r²SCAN": 2.5, "RPBE": 2.22}, {"member": "0.74 nm, of Co12", "PBEsol": 2.95, "r²SCAN": 2.45, "RPBE": 2.19}, {"member": "1.10 nm, of Co18", "note": "A start with moments didn't settle or gave no result, so a lower magnetic state may be missed.", "PBEsol": 2.94, "r²SCAN": 2.44, "RPBE": 2.18}, {"member": "1.84 nm, of Co30", "note": "A start with moments didn't settle or gave no result, so a lower magnetic state may be missed.", "PBEsol": 2.93, "r²SCAN": 2.44, "RPBE": 2.18}], "agreement": {"margin": 0.03, "all methods": {"on_each_member's_sign": {"agree": 4, "disagree": 0}, "on_each_pair's_order": {"agree": 2, "disagree": 0, "too_close_to_tell": 4}}, "r²SCAN against PBEsol": {"on_each_member's_sign": {"agree": 4, "disagree": 0}, "on_each_pair's_order": {"agree": 2, "disagree": 0, "too_close_to_tell": 4}, "mean_difference": -0.493, "mean_absolute_difference_as_percent_of_the_mean_size": 16.7, "mean_absolute_difference_in_changes_between_members_as_percent_of_their_mean_size": null}, "RPBE against PBEsol": {"on_each_member's_sign": {"agree": 4, "disagree": 0}, "on_each_pair's_order": {"agree": 2, "disagree": 0, "too_close_to_tell": 4}, "mean_difference": -0.757, "mean_absolute_difference_as_percent_of_the_mean_size": 25.7, "mean_absolute_difference_in_changes_between_members_as_percent_of_their_mean_size": null}}}]}